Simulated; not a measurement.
{"formula": "Na6Be2O5", "space_group": "P4_2/mnm", "property": "orbital make-up of the electronic states", "method": {"name": "r²SCAN, with Löwdin's projections of the states", "program": "our DFT code", "known_error": "In our tests on 61 crystals, our DFT code and VASP agreed within 0.05 eV on a centre and 1 point on a share nine times in ten, but another choice of orbitals often changes a share by 10 to 60% of itself, and typically moves a centre by 0.1 eV, or by 0.3 for an early metal's d and 0.7 for a metal's p."}, "notes": ["Our DFT code projects the states on free atoms' orbitals, made orthogonal by Löwdin's method, and our own script averages over energy, so counts and shares are approximate.", "A shell's centre is the mean energy of the middle 80% of its filled states, over all its element's atoms, and its marks are the means around their 10% and 90% points. Its count includes its share of the bonds, so a formally empty shell has one too.", "What a shell has below the lowest energy that is counted, as in the 2s bands of N, O and F, is left out, so its count can be short.", "Energies are from the valence-band top, and states are counted down to −12 eV. A shell may have gaps between its marks, so its centre is a mean and needn't be a level. Weight in a distant band can pull a mark far out, and the centre too.", "The shares of the highest filled and the lowest empty state are means over any states that are degenerate with them. Those within 0.3 eV can differ, since a flatter band nearby can outweigh that state.", "The remaining notes are on the crystal's structure and ground state.", "The gap in r²SCAN is typically 20 to 30% too narrow, by our tests."], "caution": "Some of these results are doubtful; see the notes after them.", "values": {"filled_shells": {"O 2p": {"electrons_per_atom": 5.2, "centre_eV": -1.58, "lower_mark_eV": -3.3, "upper_mark_eV": -0.4}}, "shares_within_0.3_eV_of_the_valence_band_top_percent": {"O 2p": 97, "the rest": 3}, "shares_within_0.3_eV_of_the_conduction_band_bottom_percent": {"O 2p": 4, "the rest": 96}, "shares_of_the_highest_filled_state_percent": {"O 2p": 98, "the rest": 2}, "shares_of_the_lowest_empty_state_percent": {"the rest": 100}}, "structure": {"cell": {"a": 5.629, "c": 10.188}, "sites": [["Na", "4d", 0, 0.5, 0.25], ["Na", "4e", 0, 0, 0.2205], ["Na", "4f", 0.3377, 0.3377, 0], ["Be", "4g", 0.1957, 0.8043, 0], ["O", "2a", 0, 0, 0], ["O", "8j", 0.2101, 0.2101, 0.3677]], "relaxed_in": "r²SCAN", "starting_structure": "a guess, made by putting other elements into another crystal's structure, and relaxing or resizing it with learned potentials"}, "ground_state": {"method": "r²SCAN", "program": "our DFT code", "energy_above_hull_meV_per_atom": 0, "magnetic_order": "none"}, "notes_on_the_results": {"notes": ["The rest of the states lies in shells that aren't named, such as most elements' outer s, or in no orbital, as between the atoms. At the conduction-band bottom it is so large that the named shells are a poor description. Most metals' empty p shells aren't projected on, so their neighbours' counts and shares take in part of that weight."]}, "run_times": {"this_property": ["Our DFT code, r²SCAN single point with density of states (26 atoms, 75 k-points, 600-point k-mesh for the density of states): 12 s on 16 vCPUs (AMD EPYC)."]}}